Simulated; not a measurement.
{"formula": "Ti3Cr2Si3", "space_group": "P6_3/mcm", "property": "magnetic ground state among collinear orders", "method": {"name": "r²SCAN", "program": "dft", "known_error": "On metals of V to Ni other than oxides and halides in our tests, it told rightly whether a magnet has a net moment or is an antiferromagnet in 82 of 96, made strong magnets' net moments 14% too large on average, and gave moments to 13 of 22 that have no magnetic order. Its competing phases and elements may have used any of our builds. Put on one zero, their energies agreed within 0.13 meV per atom in nine of ten, but about one magnetic run in fifty ended in another state."}, "notes": ["The moments are spins alone, and a site's is that within a sphere whose radius is about 0.4 of its atom's shortest bond.", "Plain r²SCAN's moments in the antiferromagnetic metals that we tested were about right where the measured ones are large, but 1 to 2 μB too high where those are about 2 μB or less. Plain r²SCAN also gives moments, small or large, to many metals that have no magnetic order."], "caution": "Some of these results are doubtful; see the notes after them.", "values": {"magnetic_order": "antiferromagnetic", "kind_of_order_is_decided_in_this_method": true, "net_moment_μB_per_formula_unit": 0.0, "site_moments_μB": {"Cr": [1.24, -1.24]}, "list_of_orders": [{"order": "the ground state's order (spins opposed in all of the Cr–Cr pairs at 2.40 Å and all at 4.16 Å)", "energy_meV_per_magnetic_atom": -18.5}, {"order": "spins opposed in all of the Cr–Cr pairs at 2.40 Å and 2/3 at 4.16 Å", "energy_meV_per_magnetic_atom": -9.0}, {"order": "spins opposed in all of the Cr–Cr pairs at 2.40 Å and 1/3 at 4.16 Å (0.9 μB on Cr)", "energy_meV_per_magnetic_atom": -2.8}, {"order": "spins opposed in all of the Cr–Cr pairs at 2.40 Å and none at 4.16 Å (0.8 μB on Cr)", "energy_meV_per_magnetic_atom": -0.2}, {"order": "no moments", "energy_meV_per_magnetic_atom": 0}]}, "structure": {"cell": {"a": 7.237, "c": 4.824}, "sites": [["Ti", "6g", 0.2423, 0, 0.25], ["Cr", "4d", "1/3", "2/3", 0], ["Si", "6g", 0.5965, 0, 0.25]], "relaxed_in": "r²SCAN", "starting_structure": "a guess, made by putting other elements into another crystal's structure, and relaxing or resizing it with learned potentials"}, "ground_state": {"method": "r²SCAN", "program": "dft", "energy_above_hull_meV_per_atom": 0}, "notes_on_the_results": {"notes": ["By their coarse meshes of k-points, the list's energies can be several meV off.", "Spins are opposed in all of the Cr–Cr pairs at 2.41 Å.", "This is the lowest state found from 20 collinear starts. The list's distances and energies, per Cr, are from rougher runs with fewer k-points, on the structure relaxed from parallel spins. With the two compared states relaxed and with the full k-points, this state lies 21 meV per Cr below the state without moments."]}}